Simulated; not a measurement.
{"series": "Adsorption of the compounds MF6 on fluorinated monoclinic HfO₂(-111), with 18.3 F per nm², beyond DFT", "what_changes": "the central atom M", "about": "These values are gathered from the members' own records, and the series may have further members that aren't given here. A pair of members is compared in the methods that have both. The methods disagree on it if two put it in opposite orders, each by more than any stated margin, and it's otherwise too close to tell if one is within that margin. Signs are counted likewise. A percentage is null where the mean size is within the margin. Agreement between methods doesn't show that they're right.", "quantities": [{"quantity": "adsorption energy, in eV", "methods_and_checks": ["Plane-wave PAW DFT, with one adsorbate in a periodic slab's cell. A learned potential proposed the poses, r²SCAN+rVV10 relaxed the best, and the other functionals took its lowest structure, which they relaxed again on metals and left as it was elsewhere, so another form may be lower in them. Each value is for the lowest structure found in which the adsorbate stays whole, counted from the clean slab and the free adsorbate, and is negative for binding. A member that reacted in every start, or in effect in its lowest structure, is missing. Reactions weren't searched for and no barrier was calculated, so a member with no remark on a lower product may be only metastable too. Members can also differ in their cell, as each one's coverage shows, and unlike surfaces in their slab's thickness and in how fully they're ended. The methods beyond DFT are single points on r²SCAN+rVV10's structures. The RPA takes the whole slab and PBEsol's orbitals, and rSE adds renormalised single excitations. A CCSD(T)-corrected value is RPA+rSE's on the slab, or failing that r²SCAN+rVV10's, plus CCSD(T)'s difference from it on a capped cluster."], "members": [{"member": "MoF6", "note": "0.8 per nm²; F bonded to the surface's Hf at 2.37 Å, with 1 Hf–F bond of the slab opened; counted from a metastable form of the clean slab; in r²SCAN+rVV10 its class is unchecked against measurements; in RPA+rSE its class is unchecked against measurements", "RPA+rSE": -0.52, "RPA": -0.44, "r²SCAN+rVV10": -0.54, "rev-vdW-DF2": -0.28, "RPBE-D3": -0.21, "HSE06-D3": -0.56, "ωB97M-V": -0.51}, {"member": "WF6", "note": "0.8 per nm²; F bonded to the surface's Hf at 2.40 Å, with 1 Hf–F bond of the slab opened; counted from a metastable form of the clean slab; in r²SCAN+rVV10 its class is unchecked against measurements; in RPA+rSE its class is unchecked against measurements", "RPA+rSE": -0.49, "RPA": -0.41, "r²SCAN+rVV10": -0.52, "rev-vdW-DF2": -0.27, "RPBE-D3": -0.19, "HSE06-D3": -0.55, "ωB97M-V": -0.49}], "agreement": {"margin": 0.05, "all methods": {"on_each_member's_sign": {"agree": 2, "disagree": 0}, "on_each_pair's_order": {"agree": 0, "disagree": 0, "too_close_to_tell": 1}}, "RPA against RPA+rSE": {"on_each_member's_sign": {"agree": 2, "disagree": 0}, "on_each_pair's_order": {"agree": 0, "disagree": 0, "too_close_to_tell": 1}, "mean_difference": 0.08, "mean_absolute_difference_as_percent_of_the_mean_size": 15.8, "mean_absolute_difference_in_changes_between_members_as_percent_of_their_mean_size": null}, "r²SCAN+rVV10 against RPA+rSE": {"on_each_member's_sign": {"agree": 2, "disagree": 0}, "on_each_pair's_order": {"agree": 0, "disagree": 0, "too_close_to_tell": 1}, "mean_difference": -0.025, "mean_absolute_difference_as_percent_of_the_mean_size": 5.0, "mean_absolute_difference_in_changes_between_members_as_percent_of_their_mean_size": null}, "rev-vdW-DF2 against RPA+rSE": {"on_each_member's_sign": {"agree": 2, "disagree": 0}, "on_each_pair's_order": {"agree": 0, "disagree": 0, "too_close_to_tell": 1}, "mean_difference": 0.23, "mean_absolute_difference_as_percent_of_the_mean_size": 45.5, "mean_absolute_difference_in_changes_between_members_as_percent_of_their_mean_size": null}, "RPBE-D3 against RPA+rSE": {"on_each_member's_sign": {"agree": 2, "disagree": 0}, "on_each_pair's_order": {"agree": 0, "disagree": 0, "too_close_to_tell": 1}, "mean_difference": 0.305, "mean_absolute_difference_as_percent_of_the_mean_size": 60.4, "mean_absolute_difference_in_changes_between_members_as_percent_of_their_mean_size": null}, "HSE06-D3 against RPA+rSE": {"on_each_member's_sign": {"agree": 2, "disagree": 0}, "on_each_pair's_order": {"agree": 0, "disagree": 0, "too_close_to_tell": 1}, "mean_difference": -0.05, "mean_absolute_difference_as_percent_of_the_mean_size": 9.9, "mean_absolute_difference_in_changes_between_members_as_percent_of_their_mean_size": null}, "ωB97M-V against RPA+rSE": {"on_each_member's_sign": {"agree": 2, "disagree": 0}, "on_each_pair's_order": {"agree": 0, "disagree": 0, "too_close_to_tell": 1}, "mean_difference": 0.005, "mean_absolute_difference_as_percent_of_the_mean_size": 1.0, "mean_absolute_difference_in_changes_between_members_as_percent_of_their_mean_size": null}}}]}